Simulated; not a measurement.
{"formula": "FrLi2Cl3", "space_group": "Pbcn", "property": "orbital make-up of the electronic states", "method": {"name": "r²SCAN+rVV10, with Löwdin's projections of the states", "program": "our DFT code", "known_error": "In our tests on 61 crystals, our DFT code and VASP agreed within 0.05 eV on a centre and 1 point on a share nine times in ten, but another choice of orbitals often changes a share by 10 to 60% of itself, and typically moves a centre by 0.1 eV, or by 0.3 for an early metal's d and 0.7 for a metal's p."}, "notes": ["Our DFT code projects the states on free atoms' orbitals, made orthogonal by Löwdin's method, and our own script averages over energy, so counts and shares are approximate.", "A shell's centre is the mean energy of the middle 80% of its filled states, over all its element's atoms, and its marks are the means around their 10% and 90% points. Its count includes its share of the bonds, so a formally empty shell has one too.", "Energies are from the valence-band top, and states are counted down to −17 eV. A shell may have gaps between its marks, so its centre is a mean and needn't be a level. Weight in a distant band can pull a mark far out, and the centre too.", "The shares of the highest filled and the lowest empty state are means over any states that are degenerate with them. Those within 0.3 eV can differ, since a flatter band nearby can outweigh that state.", "The values leave out spin–orbit coupling.", "The remaining notes are on the crystal's structure and ground state.", "Nearly all the compounds of Fr from which the hull is built are copies of like elements' compounds, so a missing competing phase is likelier than usual.", "The gap of a halide in r²SCAN+rVV10 is typically 25 to 35% too narrow, by our tests."], "caution": "Some of these results are doubtful; see the notes after them.", "values": {"filled_shells": {"Cl 3p": {"electrons_per_atom": 5.8, "centre_eV": -0.84, "lower_mark_eV": -1.8, "upper_mark_eV": -0.2}}, "shares_within_0.3_eV_of_the_valence_band_top_percent": {"Cl 3p": 98, "the rest": 2}, "shares_within_0.3_eV_of_the_conduction_band_bottom_percent": {"Cl 3p": 2, "the rest": 98}, "shares_of_the_highest_filled_state_percent": {"Cl 3p": 98, "the rest": 2}, "shares_of_the_lowest_empty_state_percent": {"the rest": 100}}, "structure": {"cell": {"a": 12.375, "b": 7.36, "c": 6.788}, "sites": [["Fr", "4c", 0, 0.1846, 0.25], ["Li", "8d", 0.1859, 0.3544, 0.741], ["Cl", "4c", 0, 0.6752, 0.25], ["Cl", "8d", 0.2539, 0.3975, 0.0611]], "relaxed_in": "r²SCAN+rVV10", "starting_structure": "a guess, made by putting other elements into another crystal's structure, with its cell estimated from like compounds, by learned potentials and a fit to DFT's volumes"}, "ground_state": {"method": "r²SCAN+rVV10", "program": "our DFT code", "energy_above_hull_meV_per_atom": 0, "magnetic_order": "none"}, "notes_on_the_results": {"notes": ["The rest of the states lies in shells that aren't named, such as most elements' outer s, or in no orbital, as between the atoms. At the conduction-band bottom it is so large that the named shells are a poor description. Most metals' empty p shells aren't projected on, so their neighbours' counts and shares take in part of that weight."]}, "run_times": {"this_property": ["Our DFT code, r²SCAN+rVV10 single point with density of states (24 atoms, 48 k-points, 320-point k-mesh for the density of states): 38 s on 16 vCPUs (AMD EPYC)."]}}